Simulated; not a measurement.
{"series": "Ordered monolayers: R–COOH → RCOO* + ½ H₂; bare Ir(111); 3.93 molecules per nm²", "what_changes": "the tail", "about": "These values are gathered from the members' own records, and the series may have further members that aren't given here. A pair of members is compared in the methods that have both. The methods disagree on it if two put it in opposite orders, each by more than any stated margin, and it's otherwise too close to tell if one is within that margin. Signs are counted likewise. A percentage is null where the mean size is within the margin. Agreement between methods doesn't show that they're right.", "quantities": [{"quantity": "the energy of the equation, per molecule, in eV"}, {"quantity": "the change of work function, in eV", "members": [{"member": "R = ethyl", "r²SCAN+rVV10": -2.03, "optB88-vdW": -1.98, "BEEF-vdW": -1.85}, {"member": "R = butyl", "r²SCAN+rVV10": -2.04, "optB88-vdW": -1.99, "BEEF-vdW": -1.88}, {"member": "R = pentafluorophenyl", "r²SCAN+rVV10": -0.46, "optB88-vdW": -0.36, "BEEF-vdW": -0.24}, {"member": "R = phenyl", "r²SCAN+rVV10": -2.13, "optB88-vdW": -2.09, "BEEF-vdW": -1.97}, {"member": "R = benzyl", "r²SCAN+rVV10": -1.81, "optB88-vdW": -1.77, "BEEF-vdW": -1.66}, {"member": "R = octyl", "r²SCAN+rVV10": -2.1, "optB88-vdW": -2.04, "BEEF-vdW": -1.93}, {"member": "R = 11-aminoundecyl", "r²SCAN+rVV10": -2.87, "optB88-vdW": -2.8, "BEEF-vdW": -2.66}, {"member": "R = 11-hydroxyundecyl", "r²SCAN+rVV10": -3.13, "optB88-vdW": -3.07, "BEEF-vdW": -2.95}, {"member": "R = undec-10-enyl", "r²SCAN+rVV10": -1.78, "optB88-vdW": -1.74, "BEEF-vdW": -1.63}, {"member": "R = undecyl", "r²SCAN+rVV10": -1.89, "optB88-vdW": -1.84, "BEEF-vdW": -1.73}, {"member": "R = 12,12,12-trifluorododecyl", "r²SCAN+rVV10": -0.81, "optB88-vdW": -0.75, "BEEF-vdW": -0.63}, {"member": "R = biphenyl-4-yl", "r²SCAN+rVV10": -2.24, "optB88-vdW": -2.18, "BEEF-vdW": -2.07}, {"member": "R = dodecyl", "r²SCAN+rVV10": -1.97, "optB88-vdW": -1.92, "BEEF-vdW": -1.83}, {"member": "R = octadecyl", "r²SCAN+rVV10": -2.09, "optB88-vdW": -2.03, "BEEF-vdW": -1.92}], "agreement": {"margin": 0.3}}]}